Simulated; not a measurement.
{"formula": "CaSi2O5", "space_group": "C2/c", "property": "Bader charges", "method": {"name": "r²SCAN, with Bader's analysis of the density", "program": "our DFT code", "known_error": "In our tests on over 100 crystals, our DFT code's and VASP's mean charges of an element differed by 0.01 e in the median, and by about 0.3 e at most, in perchlorates, where our DFT code's match a calculation with all the electrons."}, "notes": ["A Bader charge is not an oxidation state: in a salt it's usually smaller, and in an alloy it also counts how the atoms share the space.", "Our own script averages the atoms' charges, and gives any maximum of the density on a bond between two like atoms of a non-metal or metalloid to those atoms.", "The remaining notes are on the crystal's structure and ground state.", "The gap in r²SCAN is typically 20 to 30% too narrow, by our tests."], "structure": {"cell": {"a": 6.355, "b": 8.393, "c": 6.561, "beta": 113.35}, "sites": [["Ca", "4e", 0, 0.3286, 0.25], ["Si", "4a", 0, 0, 0], ["Si", "4e", 0, 0.6858, 0.25], ["O", "4e", 0, 0.0593, 0.25], ["O", "8f", 0.0958, 0.2003, 0.6037], ["O", "8f", 0.1977, 0.4332, 0.9129]], "relaxed_in": "r²SCAN", "starting_structure": "a guess, made by putting other elements into another crystal's structure, and relaxing or resizing it with learned potentials"}, "values": {"mean_charges_e": {"Ca": 1.62, "Si": 3.33, "O": -1.66}, "mean_basin_volumes_Å3": {"Ca": 11.0, "Si": 2.7, "O": 12.8}}, "ground_state": {"method": "r²SCAN", "program": "our DFT code", "energy_above_hull_meV_per_atom": 61, "magnetic_order": "none"}, "notes_on_the_results": {"notes": ["The remaining notes are on the crystal's structure and ground state.", "The crystal's relaxation began in space group P-1 with 16 atoms in the primitive cell, and ended within 0.03 Å of the higher symmetry of space group C2/c."]}, "run_times": {"this_property": ["Our DFT code, r²SCAN single point with Bader charges (16 atoms, 245 k-points): 15 s on 16 vCPUs (AMD EPYC)."]}}